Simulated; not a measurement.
{"material": "Pm-3m ThRh₃(100) on P-4m2 InGaSb₂(001) [zincblende (100)]", "family": "metals on semiconductors and insulators", "design": {"substrate": "InGaSb2", "film": "ThRh3", "fit": 1}, "method": "One abrupt interface between two stoichiometric slabs in vacuum, at 0 K, with the film strained to the substrate. Indices are on the axes of each space group's standard setting. Each crystal was relaxed beforehand in r²SCAN+rVV10 in VASP. The learned potential PET-MAD ranked its faces and endings, and with D3 chose the arrangement, and but for magnetic metals and some other magnets set the film's thinning and inner displacements and each slab's far face, which DFT holds as they are. r²SCAN+rVV10 in our DFT code (PAW, 480 eV, dipole correction) relaxed up to 6 Å on each side of the interface, and the same atoms of each slab alone, for up to three pairs of endings. The values are those of the pair with the highest work of separation less the cost of its two cuts, which is the potential's less what the bare slabs gain in DFT. Band edges are those of the unstrained bulk crystals in HSE06, plus any spin–orbit shift from r²SCAN in VASP, lined up by the atoms' potentials in each slab's middle, and followed to the interface along any field there.", "check_against_measurements": {"summary": "The barriers were compared with published measurements on 249 pairs, whatever face was measured and with a pair's two barriers related by its measured gap, and were 0.45 eV off for electrons and 0.53 for holes (root mean square), with the largest misses on wide gaps. Their differences between two substrates under one metal beat predicting none, though for electrons only narrowly without the gaps of over 5 eV, but those between two metals on one substrate didn't: they were 0.44 eV off against 0.38, though 70% of those measured at 0.2 eV or more had the right sign. The works were compared with those of 62 pairs, mostly from liquid drops on ceramics or glass and then raised by 28% (the median by which the solid metals' calculated surface energies exceed their liquids' measured surface tensions), and were 0.76 J/m² too high on average, most of all on nitrides, SiC and diamond, and their differences were worse than predicting none (1.04 against 0.54 J/m²). The dipole is unchecked. Where two metals' barriers were calculated to differ by 0.65 eV or more, the measured difference was typically a third of that, so a ranking of metals is the calculation's, and may not hold in real contacts. The 25 electron barriers that were calculated at 0.6 eV or less, with 1.5 eV or more for holes, were 0.5 eV too low on average. About a fifth of the library was added after this comparison: most of its magnets, ordered alloys and semimetals, every crystal of over 24 atoms, and those with Pr, Nd or a noble gas. Eleven electron barriers with those metals, seven of them Cr's, were then 0.77 eV off, or 0.43 without Cr on BN, which was 2.2 eV too low. Three more were stopped unfinished.", "properties": {"electron barrier": {"bar": "missed, with an error in a change of substrate of 0.63 eV, against a bar of 0.40 and 1.31 for predicting no change", "least_change_taken_as_resolved": "0.65 eV"}, "hole barrier": {"bar": "missed, with an error in a change of substrate of 0.80 eV, against a bar of 0.40 and 1.71 for predicting no change", "least_change_taken_as_resolved": "0.8 eV"}}, "failed": {"a barrier's change between two metals on one substrate": "an error of 0.44 eV, against a bar of 0.40 and 0.38 for predicting no change", "work of separation": "an error in a change of 1.04 J/m², against a bar of 0.45 and 0.54 for predicting no change"}}, "warnings": ["Under this face, InGaSb₂'s ordered cell has planes with unlike shares of In and Ga, where a random alloy's are alike. So its bare levels and the values belong to this ordering and ending, and needn't be the alloy's.", "InGaSb₂ is a small ordered cell, which stands for a crystal whose mixed atoms are usually disordered. Its gap and band edges may differ from a random one's by a few tenths of an eV.", "Nothing tests how far the two crystals would react in time, or whether this interface could be grown. Other faces, endings or oxygen contents can give very different values."], "caution": "Some of these results are doubtful; see the notes after them.", "substrate": {"formula": "InGaSb2", "space_group": "P-4m2", "lattice_lengths_A": [4.445, 4.445, 6.388], "face": "(001)", "cells_in_the_ending": 2, "outer_planes_before_relaxing": "Ga, Sb₂ at 1.5 Å", "on_the_relaxed_bare_face": "each element's outermost atom lies at a depth of 0.0 Å for Sb, 0.0 Å for Ga and 1.8 Å for In", "hse06_gap_eV": 0.11, "r2scan_rvv10_gap_without_spin_orbit_coupling_eV": 0.06, "spin_orbit_coupling_included": true, "bare_ionisation_energy_eV": 4.36, "bare_electron_affinity_eV": 4.25}, "film": {"formula": "ThRh3", "space_group": "Pm-3m", "lattice_lengths_A": [4.095, 4.095, 4.095], "face": "(100)", "cells_in_the_ending": 1, "outer_planes_before_relaxing": "Rh₂, ThRh at 2.0 Å", "on_the_relaxed_bare_face": "each element's outermost atom lies at a depth of 0.0 Å for Rh and 1.9 Å for Th", "note": "The lattice lengths are the unstrained crystal's, and the bare levels the strained film's.", "bare_work_function_eV": 4.91}, "fit": "5 cells of ThRh₃(100) on 4 of InGaSb₂(001), with [02-1] along [010], in 79.0 Å² and 124 atoms; the film is strained by −2.9% and −2.9% in the plane and +2.9% along its normal", "values": {"electron_barrier_eV": 0.07, "hole_barrier_eV": 0.05, "work_of_separation_J_per_m2": 3.13, "shortest_distance_across_A": 2.4, "interface_dipole_eV": 0.59}, "standard_errors": {"work_of_separation_J_per_m2": 0.01, "electron_barrier_eV": 0.2, "hole_barrier_eV": 0.2, "interface_dipole_eV": 0.24, "shortest_distance_across_A": 0.01}, "definitions": {"electron_barrier_eV": "The substrate's conduction edge less the Fermi level.", "hole_barrier_eV": "The Fermi level less the substrate's valence edge.", "work_of_separation_J_per_m2": "The energy to part the interface into two relaxed slabs, with the film still strained.", "shortest_distance_across_A": "The shortest distance between an atom of the substrate and one of the film.", "interface_dipole_eV": "How far joining raises the film's levels against the substrate's, from where a common vacuum level puts them.", "standard_errors": "Rough allowances for tied endings, a field in a slab, charge in r²SCAN's bands or a semimetal's gap on the k-mesh. They aren't statistical, and leave out the method's own error."}, "search": ["the learned potential PET-MAD, with D3's dispersion, relaxed 32 placings of 4 pairs of endings, and has a work of separation of 3.38 J/m² for this one", "InGaSb₂(001) is made neutral by a partly filled outer plane, and ends, before relaxing and in 2 cells of its face, in Ga, Sb₂ at 1.5 Å", "ThRh₃ ends, before relaxing and in one cell of its face, in Rh₂, ThRh at 2.0 Å", "InGaSb₂'s indices are on its ordered cell's axes, and its (001) is the (100) face of its parent zincblende"], "other_endings": ["in the same DFT with InGaSb₂ ending in In, Sb₂ at 1.7 Å, which ranks 0.02 J/m² behind: electron barrier 0.00 eV, hole barrier 0.11 eV, dipole +0.85 eV and work of separation 3.14 J/m², with a bare ionisation energy of 4.17 eV for InGaSb₂ and Rh–Ga nearest across (its joined cell's furthest atom, of In, moved 2.25 Å; less sure, for charge in r²SCAN's own bands, a negative barrier, a rearranged joined cell and a rearranged bare slab)", "another pair of endings ties with the first, in this ranking or in the potential's alone, so its values could have come first"], "bonding": "shortest distance across 2.40 Å (Rh–Ga, the film's atom first); contacts within 1.17 times their covalent radii and 0.7 Å of both atoms' shortest: Rh–Ga 10.1 per nm² at 2.40–2.68 Å, Rh–Sb 20.2 per nm² at 2.50–2.81 Å, Rh–In 5.1 per nm² at 2.74–2.77 Å", "structure": {"cell_A": [[0.0, 8.889, 0.0], [-8.889, 0.0, 0.0], [0.0, 0.0, 48.0]], "symbols": "Ga Sb Sb In In Sb Sb Ga Ga Sb Sb In In Sb Sb Ga Ga Sb Sb In In Sb Sb Ga Ga Sb Sb In In Sb Sb Ga Ga Sb Sb In In Sb Sb Ga Ga Sb Sb In In Sb Sb Ga Ga Sb Sb In In Sb Sb Ga Ga Sb Sb In In Sb Sb Ga Th Rh Rh Rh Th Rh Rh Rh Th Rh Rh Rh Th Rh Rh Rh Th Rh Rh Rh Th Rh Rh Rh Th Rh Rh Rh Th Rh Rh Rh Th Rh Rh Rh Th Rh Rh Rh Th Rh Rh Rh Th Rh Rh Rh Th Rh Rh Rh Th Rh Rh Rh Th Rh Rh Rh", "substrate_atoms": 64, "positions_from_the_learned_potential_A": [[-2.22, 6.67, 6.64], [-6.67, 4.73, 6.65], [-2.22, 4.17, 6.64], [-8.89, 0.0, 8.43], [-0.0, 4.45, 8.43], [-0.0, 6.67, 10.17], [-8.88, 2.23, 10.17], [-2.22, 6.67, 11.63], [-2.22, 2.22, 11.63], [-6.67, 4.44, 13.12], [-2.22, 4.44, 13.12], [0.0, 0.0, 14.83], [0.0, 4.44, 14.83], [0.0, 6.67, 16.53], [0.0, 2.22, 16.53], [-2.22, 6.67, 18.02], [-2.22, 2.22, 18.02], [-6.67, 4.44, 19.51], [-2.22, 4.44, 19.51], [0.0, 0.0, 21.22], [0.0, 4.44, 21.22], [0.0, 6.67, 22.92], [0.0, 2.22, 22.92], [-2.22, 6.67, 24.41], [-2.22, 2.22, 24.41], [-6.33, 4.43, 25.91], [-2.49, 4.44, 25.89], [-0.03, 8.74, 28.26], [-8.85, 4.78, 26.94], [-2.46, 6.7, 29.02], [-1.0, 3.01, 29.1], [-4.09, 1.42, 29.28], [-6.67, 2.22, 6.64], [-2.22, 0.28, 6.65], [-6.66, 8.61, 6.64], [-4.44, 4.45, 8.43], [-4.44, 0.0, 8.43], [-4.45, 2.23, 10.17], [-4.44, 6.67, 10.17], [-6.67, 2.22, 11.63], [-6.67, 6.67, 11.63], [-2.22, 0.0, 13.12], [-6.67, 0.0, 13.12], [-4.44, 4.44, 14.83], [-4.44, 0.0, 14.83], [-4.44, 2.22, 16.53], [-4.44, 6.67, 16.53], [-6.67, 2.22, 18.02], [-6.67, 6.67, 18.02], [-2.22, 0.0, 19.51], [-6.67, 0.0, 19.51], [-4.44, 4.44, 21.22], [-4.44, 0.0, 21.22], [-4.44, 2.22, 22.92], [-4.44, 6.67, 22.92], [-6.67, 2.22, 24.41], [-6.67, 6.67, 24.41], [-1.93, 8.88, 25.9], [-6.98, 8.88, 25.9], [-4.39, 4.25, 28.26], [-4.45, 0.39, 26.91], [-6.88, 2.25, 29.06], [-5.48, 7.45, 29.1], [-8.53, 5.86, 29.32], [-3.4, 4.0, 41.36], [-0.73, 3.11, 41.14], [-1.62, 4.89, 39.21], [-2.52, 2.22, 39.21], [-3.4, 4.0, 37.11], [-0.74, 3.11, 37.1], [-1.62, 4.88, 35.0], [-2.52, 2.21, 35.0], [-3.39, 4.0, 32.96], [-0.7, 3.09, 32.89], [-1.63, 4.9, 30.74], [-2.53, 2.19, 30.93], [-8.73, 5.78, 41.36], [-6.07, 4.88, 41.14], [-6.96, 6.66, 39.21], [-7.85, 4.0, 39.21], [-8.74, 5.78, 37.11], [-6.07, 4.89, 37.1], [-6.96, 6.66, 35.01], [-7.84, 3.99, 35.01], [-8.77, 5.77, 32.96], [-6.06, 4.87, 32.9], [-6.96, 6.64, 30.97], [-7.85, 3.98, 30.75], [-1.62, 0.44, 41.36], [-7.84, 8.44, 41.14], [-8.74, 1.33, 39.21], [-0.74, 7.55, 39.21], [-1.62, 0.44, 37.11], [-7.85, 8.44, 37.1], [-8.74, 1.33, 35.01], [-0.75, 7.55, 35.0], [-1.62, 0.43, 32.94], [-7.84, 8.45, 32.91], [-8.74, 1.24, 30.62], [-0.7, 7.64, 30.68], [-6.96, 2.22, 41.36], [-4.29, 1.33, 41.14], [-5.18, 3.11, 39.21], [-6.07, 0.44, 39.21], [-6.96, 2.22, 37.11], [-4.29, 1.33, 37.1], [-5.18, 3.1, 35.01], [-6.08, 0.44, 35.02], [-6.96, 2.22, 32.92], [-4.33, 1.33, 32.9], [-5.13, 3.2, 30.69], [-6.09, 0.44, 30.77], [-5.18, 7.55, 41.36], [-2.51, 6.66, 41.14], [-3.4, 8.44, 39.21], [-4.3, 5.78, 39.21], [-5.18, 7.55, 37.11], [-2.52, 6.67, 37.1], [-3.41, 8.45, 35.0], [-4.29, 5.77, 35.0], [-5.14, 7.55, 32.94], [-2.52, 6.67, 32.84], [-3.43, 8.42, 30.71], [-4.32, 5.68, 30.61]], "relaxed_positions_A": [[-2.22, 6.67, 6.64], [-6.67, 4.73, 6.65], [-2.22, 4.17, 6.64], [-8.89, 0.0, 8.43], [0.0, 4.45, 8.43], [-0.0, 6.67, 10.17], [-8.88, 2.23, 10.17], [-2.22, 6.67, 11.63], [-2.22, 2.22, 11.63], [-6.67, 4.44, 13.12], [-2.22, 4.44, 13.12], [0.0, 0.0, 14.83], [0.0, 4.44, 14.83], [0.0, 6.67, 16.53], [0.0, 2.22, 16.53], [-2.22, 6.67, 18.02], [-2.22, 2.22, 18.02], [-6.67, 4.44, 19.51], [-2.22, 4.44, 19.51], [0.0, 0.0, 21.22], [0.0, 4.44, 21.22], [0.0, 6.67, 22.92], [0.0, 2.22, 22.92], [-2.22, 6.67, 24.41], [-2.22, 2.22, 24.41], [-6.31, 4.43, 25.93], [-2.54, 4.45, 25.89], [-0.04, 8.77, 28.3], [-8.87, 4.71, 26.94], [-2.44, 6.7, 29.08], [-1.04, 3.0, 29.16], [-4.08, 1.42, 29.34], [-6.67, 2.22, 6.64], [-2.22, 0.28, 6.65], [-6.66, 8.61, 6.64], [-4.44, 4.45, 8.43], [-4.44, 0.0, 8.43], [-4.45, 2.23, 10.17], [-4.44, 6.67, 10.17], [-6.67, 2.22, 11.63], [-6.67, 6.67, 11.63], [-2.22, 0.0, 13.12], [-6.67, 0.0, 13.12], [-4.44, 4.44, 14.83], [-4.44, 0.0, 14.83], [-4.44, 2.22, 16.53], [-4.44, 6.67, 16.53], [-6.67, 2.22, 18.02], [-6.67, 6.67, 18.02], [-2.22, 0.0, 19.51], [-6.67, 0.0, 19.51], [-4.44, 4.44, 21.22], [-4.44, 0.0, 21.22], [-4.44, 2.22, 22.92], [-4.44, 6.67, 22.92], [-6.67, 2.22, 24.41], [-6.67, 6.67, 24.41], [-1.87, 8.87, 25.89], [-6.95, 8.88, 25.93], [-4.4, 4.25, 28.31], [-4.38, 0.42, 26.93], [-6.88, 2.26, 29.14], [-5.45, 7.48, 29.22], [-8.55, 5.82, 29.37], [-3.4, 3.99, 41.42], [-0.74, 3.09, 41.2], [-1.63, 4.87, 39.27], [-2.52, 2.21, 39.27], [-3.4, 3.99, 37.17], [-0.74, 3.1, 37.16], [-1.63, 4.88, 35.06], [-2.51, 2.2, 35.06], [-3.39, 4.0, 33.02], [-0.71, 3.09, 32.92], [-1.66, 4.89, 30.83], [-2.53, 2.18, 31.01], [-8.74, 5.76, 41.42], [-6.07, 4.87, 41.2], [-6.96, 6.65, 39.27], [-7.85, 3.99, 39.27], [-8.74, 5.77, 37.17], [-6.07, 4.88, 37.16], [-6.96, 6.65, 35.07], [-7.85, 3.98, 35.07], [-8.77, 5.76, 33.02], [-6.07, 4.88, 32.94], [-6.97, 6.6, 31.0], [-7.86, 3.96, 30.81], [-1.63, 0.43, 41.42], [-7.85, 8.43, 41.2], [-8.74, 1.32, 39.27], [-0.74, 7.54, 39.27], [-1.63, 0.43, 37.17], [-7.85, 8.43, 37.16], [-8.73, 1.31, 35.06], [-0.74, 7.55, 35.07], [-1.62, 0.42, 33.0], [-7.85, 8.43, 32.93], [-8.76, 1.24, 30.67], [-0.67, 7.64, 30.74], [-6.96, 2.21, 41.42], [-4.29, 1.32, 41.2], [-5.18, 3.1, 39.27], [-6.08, 0.43, 39.27], [-6.96, 2.21, 37.17], [-4.3, 1.32, 37.16], [-5.18, 3.1, 35.06], [-6.07, 0.44, 35.07], [-6.97, 2.21, 32.97], [-4.31, 1.33, 32.93], [-5.11, 3.2, 30.77], [-6.09, 0.46, 30.85], [-5.18, 7.54, 41.42], [-2.51, 6.65, 41.2], [-3.4, 8.43, 39.27], [-4.3, 5.77, 39.27], [-5.18, 7.54, 37.17], [-2.52, 6.65, 37.16], [-3.41, 8.43, 35.06], [-4.3, 5.76, 35.06], [-5.16, 7.54, 32.99], [-2.52, 6.66, 32.88], [-3.39, 8.42, 30.78], [-4.31, 5.67, 30.65]], "largest_force_eV_per_A": 0.024}, "notes_on_the_results": {"known_limit": "Against measurements of liquid metals on crystals with a gap, this method's works of separation did worse than predicting no change. They are those of ideal, clean faces, and can be many times the measured ones, above all on diamond, SiC and nitrides. ", "warnings": ["InGaSb₂'s bare levels, and so the dipole, are those of its partly filled plane, and may be far from a real surface's. So may the line-up, where the crystals hardly bond.", "r²SCAN inverts InGaSb₂'s bands, at least with spin–orbit coupling, so its shifts are those of its p and s levels at Γ, which were told apart once beforehand. Its edges are less sure for that.", "The Fermi level has reached r²SCAN's own conduction band, whose carriers hold it back, so the barriers are less sure. The edges are read just behind the relaxed atoms.", "The joined cell has rearranged, moving an atom of Ga in InGaSb₂ by 2.5 Å, and another search could end elsewhere.", "Alone, the slab of InGaSb₂ has rearranged, moving an atom of Ga by 1.4 Å. Its bare levels are that slab's, and the work is measured against it.", "Alone, the slab of ThRh₃ has rearranged, moving an atom of Rh by 1.8 Å. Its bare levels are that slab's, and the work is measured against it."]}, "run_times": ["structure search with the learned potential PET-MAD and D3 (124 atoms): 329 s on 16 vCPUs (AMD EPYC).", "r²SCAN+rVV10 potentials and edges of a bulk crystal in our DFT code (4 atoms): 4 s on 16 vCPUs (AMD EPYC).", "HSE06 band edges of a bulk crystal in our DFT code (4 atoms): 6 s on 16 vCPUs (AMD EPYC).", "r²SCAN+rVV10 relaxation of a slab in our DFT code, 5 runs (60 to 124 atoms): 46 to 1,165 s each on 16 vCPUs (AMD EPYC, Intel Xeon).", "r²SCAN+rVV10 single point of a slab in our DFT code, 2 runs (124 atoms): 171 to 354 s each on 60 vCPUs (AMD EPYC, Intel Xeon).", "r²SCAN+rVV10 single point of a slab in our DFT code, 3 runs (60 to 64 atoms): 93 to 114 s each on 16 vCPUs (AMD EPYC, Intel Xeon)."]}